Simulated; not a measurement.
{"material": "Cmc2₁ BaZnF₄(110) on P-3m1 Cs₂PtC₂(10-10)", "family": "junctions of semiconductors and insulators", "design": {"substrate": "Cs2PtC2", "film": "BaZnF4", "fit": 1}, "method": "One abrupt interface between two stoichiometric slabs in vacuum, at 0 K, with the film strained to the substrate. Indices are on the axes of each space group's standard setting. Each crystal was relaxed beforehand in r²SCAN+rVV10 in VASP. The learned potential PET-MAD ranked its faces and endings, and with D3 chose the arrangement, and but for magnetic metals and some other magnets set the film's thinning and inner displacements and each slab's far face, which DFT holds as they are. r²SCAN+rVV10 in our DFT code (PAW, 480 eV, dipole correction) relaxed up to 6 Å on each side of the interface, and the same atoms of each slab alone, for up to three pairs of endings. The values are those of the pair with the highest work of separation less the cost of its two cuts, which is the potential's less what the bare slabs gain in DFT. Band edges are those of the unstrained bulk crystals in HSE06, plus any spin–orbit shift from r²SCAN in VASP, lined up by the atoms' potentials in each slab's middle, and followed to the interface along any field there.", "check_against_measurements": {"summary": "The valence offsets were compared with published measurements on 103 pairs, whatever face was measured, and the conduction offsets on 40, many of them derived from measured gaps. They were 0.91 and 0.93 eV off (root mean square). Half of the valence offsets were within 0.38 eV, but 19 missed by over 1 eV, and the worst by 3.9 eV. Sorted afterwards, those with a face that is said to be made neutral by a partly filled plane, or with a warning of a field, did no better than predicting no change, and those with a gap of over 6 eV were about 1.2 eV off. The work and the dipole are unchecked. About a fifth of the library was added after this comparison: most of its magnets, ordered alloys and semimetals, every crystal of over 24 atoms, and those with Pr, Nd or a noble gas.", "properties": {"valence offset": {"bar": "missed, with a mean error in a change of 0.92 eV, against a bar of 0.35 and 1.76 for predicting no change", "least_change_taken_as_resolved": "0.95 eV"}, "conduction offset": {"bar": "missed, with a mean error in a change of 0.70 eV, against a bar of 0.35 and 1.42 for predicting no change", "least_change_taken_as_resolved": "0.95 eV"}}}, "known_limit": "Our DFT code often warns that a k-mesh, which is shifted off Γ, lacks the crystal's symmetry. For 107 bulk crystals with that warning, the HSE06 gaps were within 0.1 eV of VASP's. Its effect on the slabs is untested.", "warnings": ["Nothing tests how far the two crystals would react in time, or whether this interface could be grown. Other faces, endings or oxygen contents can give very different values."], "caution": "Some of these results are doubtful; see the notes after them.", "substrate": {"formula": "Cs2PtC2", "space_group": "P-3m1", "lattice_lengths_A": [5.638, 5.638, 5.199], "face": "(10-10)", "cells_in_the_ending": 1, "outer_planes_before_relaxing": "Cs, PtC₂ at 1.6 Å", "on_the_relaxed_bare_face": "each element's outermost atom lies at a depth of 0.0 Å for Cs, 1.5 Å for C and 1.5 Å for Pt", "hse06_gap_eV": 1.51, "r2scan_rvv10_gap_without_spin_orbit_coupling_eV": 1.31, "spin_orbit_coupling_included": true, "bare_ionisation_energy_eV": 1.83, "bare_electron_affinity_eV": 0.31}, "film": {"formula": "BaZnF4", "space_group": "Cmc2_1", "lattice_lengths_A": [4.213, 14.326, 5.765], "face": "(110)", "cells_in_the_ending": 1, "outer_planes_before_relaxing": "F, Zn at 0.5 Å, F₂ at 0.9 Å, BaF at 1.7 Å (the cut goes through a plane of ZnF₂, and leaves it partly filled, with F)", "on_the_relaxed_bare_face": "each element's outermost atom lies at a depth of 0.0 Å for F, 0.7 Å for Zn and 1.7 Å for Ba", "note": "The lattice lengths are the unstrained crystal's, and the bare levels the strained film's.", "hse06_gap_eV": 7.17, "r2scan_rvv10_gap_without_spin_orbit_coupling_eV": 5.39, "spin_orbit_coupling_included": true, "bare_ionisation_energy_eV": 9.29, "bare_electron_affinity_eV": 2.13}, "fit": "2 cells of BaZnF₄(110) on 3 of Cs₂PtC₂(10-10), with [001] along [1-210], in 87.9 Å² and 195 atoms; the film is strained by +4.4% and −2.2% in the plane and −0.2% along its normal", "values": {"valence_offset_eV": -4.37, "conduction_offset_eV": 1.29, "work_of_separation_J_per_m2": 0.81, "shortest_distance_across_A": 2.12, "interface_dipole_eV": 3.1, "alignment": "straddling (type I), with the lower conduction edge in Cs₂PtC₂ and the higher valence edge in Cs₂PtC₂"}, "standard_errors": {}, "definitions": {"valence_offset_eV": "The film's valence edge less the substrate's.", "conduction_offset_eV": "The film's conduction edge less the substrate's.", "work_of_separation_J_per_m2": "The energy to part the interface into two relaxed slabs, with the film still strained.", "shortest_distance_across_A": "The shortest distance between an atom of the substrate and one of the film.", "interface_dipole_eV": "How far joining raises the film's levels against the substrate's, from where a common vacuum level puts them."}, "search": ["the learned potential PET-MAD, with D3's dispersion, relaxed 32 placings of 2 pairs of endings, and has a work of separation of 0.81 J/m² for this one", "Cs₂PtC₂ ends, before relaxing and in one cell of its face, in Cs, PtC₂ at 1.6 Å", "BaZnF₄ ends, before relaxing and in one cell of its face, in F, Zn at 0.5 Å, F₂ at 0.9 Å, BaF at 1.7 Å (the cut goes through a plane of ZnF₂, and leaves it partly filled, with F)"], "other_endings": ["in the same DFT with BaZnF₄ ending in BaF, F₂ at 1.0 Å, ZnF at 1.5 Å, ZnF at 1.9 Å, which ranks 0.09 J/m² behind: valence offset −5.10 eV, conduction offset +0.55 eV, dipole +0.66 eV and work of separation 0.72 J/m², with a bare ionisation energy of 7.59 eV for BaZnF₄ and F–Cs nearest across (its joined cell's furthest atom, of Cs, moved 1.23 Å; less sure, for a rearranged joined cell)"], "bonding": "shortest distance across 2.12 Å (Zn–C, the film's atom first); contacts within 1.17 times their covalent radii and 0.7 Å of both atoms' shortest: Zn–C 1.1 per nm² at 2.12 Å, Zn–Pt 2.3 per nm² at 2.43–2.65 Å, F–Cs 10.2 per nm² at 2.78–3.17 Å", "structure": {"cell_A": [[0.0, 5.638, 0.0], [-15.596, 0.0, 0.0], [0.0, 0.0, 57.6]], "symbols": "Cs Pt C C Cs Cs Pt C C Cs Cs Pt C C Cs Cs Pt C C Cs Cs Pt C C Cs Cs Pt C C Cs Cs Pt C C Cs Cs Pt C C Cs Cs Pt C C Cs Cs Pt C C Cs Cs Pt C C Cs Cs Pt C C Cs Cs Pt C C Cs Cs Pt C C Cs Cs Pt C C Cs F Zn F F Ba F F Ba F F Zn F F Zn F F Ba F F Ba F F Zn F F Zn F F Ba F F Ba F F Zn F F Zn F F Ba F F Ba F F Zn F F Zn F F Ba F F Ba F F Zn F F Zn F F Ba F F Ba F F Zn F F Zn F F Ba F F Ba F F Zn F F Zn F F Ba F F Ba F F Zn F F Zn F F Ba F F Ba F F Zn F F Zn F F Ba F F Ba F F Zn F", "substrate_atoms": 75, "positions_from_the_learned_potential_A": [[-6.79, 2.84, 6.68], [-10.11, 0.01, 8.24], [-6.88, 0.01, 8.27], [-8.14, 0.01, 8.25], [-8.97, 2.82, 9.93], [-6.64, 5.64, 11.5], [-10.4, 2.82, 13.12], [-7.16, 2.82, 13.12], [-8.43, 2.82, 13.12], [-8.96, 0.0, 14.75], [-6.64, 2.82, 16.38], [-10.4, 0.0, 18.01], [-7.16, 0.0, 18.01], [-8.43, 0.0, 18.01], [-8.96, 2.82, 19.64], [-6.64, 5.64, 21.26], [-10.4, 2.82, 22.89], [-7.16, 2.82, 22.89], [-8.43, 2.82, 22.89], [-8.88, 5.63, 24.58], [-6.76, 2.83, 26.44], [-10.54, 5.58, 27.73], [-7.34, 0.0, 27.96], [-8.61, 5.61, 27.88], [-9.36, 2.72, 29.91], [-1.59, 2.84, 6.68], [-4.91, 0.01, 8.24], [-1.68, 0.01, 8.27], [-2.94, 0.01, 8.25], [-3.77, 2.82, 9.93], [-1.44, 5.64, 11.5], [-5.2, 2.82, 13.12], [-1.96, 2.82, 13.12], [-3.23, 2.82, 13.12], [-3.76, 0.0, 14.75], [-1.44, 2.82, 16.38], [-5.2, 0.0, 18.01], [-1.96, 0.0, 18.01], [-3.23, 0.0, 18.01], [-3.76, 2.82, 19.64], [-1.44, 5.64, 21.26], [-5.2, 2.82, 22.89], [-1.96, 2.82, 22.89], [-3.23, 2.82, 22.89], [-3.81, 0.01, 24.58], [-1.44, 2.82, 26.23], [-5.34, 0.05, 27.87], [-2.11, 0.03, 27.81], [-3.38, 0.06, 27.8], [-3.5, 2.92, 29.65], [-11.99, 2.84, 6.68], [-15.31, 0.01, 8.24], [-12.07, 0.01, 8.27], [-13.34, 0.01, 8.25], [-14.16, 2.82, 9.93], [-11.84, 5.64, 11.5], [0.0, 2.82, 13.12], [-12.36, 2.82, 13.12], [-13.63, 2.82, 13.12], [-14.16, 0.0, 14.75], [-11.84, 2.82, 16.38], [0.0, 0.0, 18.01], [-12.36, 0.0, 18.01], [-13.63, 0.0, 18.01], [-14.16, 2.82, 19.64], [-11.84, 5.64, 21.26], [0.0, 2.82, 22.89], [-12.36, 2.82, 22.89], [-13.63, 2.82, 22.89], [-14.17, 5.64, 24.42], [-11.83, 2.78, 26.08], [-0.14, 5.61, 27.74], [-12.51, 5.57, 27.59], [-13.78, 5.57, 27.59], [-13.41, 2.75, 29.48], [-0.1, 3.07, 50.92], [-13.95, 3.15, 50.3], [-4.92, 4.57, 50.24], [-4.73, 1.89, 50.16], [-2.33, 3.24, 49.49], [-1.36, 0.04, 49.04], [-14.5, 3.02, 48.37], [-13.51, 0.38, 48.19], [-3.59, 4.61, 47.59], [-3.19, 1.69, 47.55], [-1.97, 0.16, 47.16], [-1.19, 3.88, 46.88], [-0.31, 1.11, 46.64], [-15.09, 2.99, 46.38], [-13.89, 4.52, 46.08], [-13.49, 1.82, 45.96], [-3.48, 3.16, 45.36], [-2.5, 0.16, 45.08], [-0.2, 2.96, 44.43], [-14.83, 0.35, 44.16], [-4.8, 4.66, 43.54], [-4.42, 1.7, 43.43], [-3.23, 0.17, 43.08], [-2.36, 3.97, 42.86], [-1.56, 1.13, 42.62], [-0.71, 2.98, 42.39], [-15.12, 4.48, 42.04], [-14.73, 1.8, 41.93], [-4.72, 3.17, 41.32], [-3.74, 0.16, 41.04], [-1.44, 2.96, 40.4], [-0.47, 0.35, 40.13], [-13.84, 4.66, 39.51], [-13.46, 1.7, 39.39], [-4.47, 0.17, 39.05], [-3.6, 3.97, 38.83], [-2.8, 1.13, 38.58], [-1.95, 2.98, 38.36], [-0.77, 4.48, 38.01], [-0.37, 1.8, 37.9], [-13.76, 3.17, 37.28], [-4.98, 0.16, 37.01], [-2.68, 2.96, 36.37], [-1.67, 0.34, 36.13], [-15.06, 4.61, 35.47], [-14.77, 1.76, 35.35], [-13.55, 0.22, 35.13], [-4.8, 4.03, 34.71], [-3.99, 1.11, 34.8], [-3.17, 2.9, 34.39], [-1.97, 4.41, 34.0], [-1.66, 1.67, 33.75], [-15.26, 3.23, 33.2], [-13.94, 0.27, 33.19], [-3.91, 2.77, 32.5], [-3.56, 0.08, 32.42], [-1.27, 4.81, 31.24], [-0.21, 1.96, 30.86], [-0.02, 0.16, 30.18], [-13.75, 5.35, 30.62], [-7.89, 3.07, 50.92], [-6.15, 3.15, 50.3], [-12.71, 4.57, 50.24], [-12.53, 1.89, 50.16], [-10.13, 3.24, 49.49], [-9.16, 0.04, 49.04], [-6.7, 3.02, 48.37], [-5.71, 0.38, 48.19], [-11.39, 4.61, 47.59], [-10.99, 1.69, 47.55], [-9.77, 0.16, 47.16], [-8.99, 3.88, 46.88], [-8.1, 1.11, 46.64], [-7.3, 2.99, 46.38], [-6.1, 4.52, 46.08], [-5.69, 1.82, 45.96], [-11.27, 3.16, 45.36], [-10.3, 0.16, 45.08], [-8.0, 2.96, 44.43], [-7.03, 0.35, 44.16], [-12.6, 4.66, 43.54], [-12.22, 1.7, 43.43], [-11.03, 0.17, 43.08], [-10.16, 3.97, 42.86], [-9.36, 1.13, 42.62], [-8.5, 2.98, 42.39], [-7.32, 4.48, 42.04], [-6.93, 1.8, 41.93], [-12.52, 3.17, 41.32], [-11.54, 0.16, 41.04], [-9.24, 2.96, 40.4], [-8.27, 0.35, 40.13], [-6.04, 4.66, 39.51], [-5.66, 1.7, 39.39], [-12.27, 0.17, 39.05], [-11.4, 3.97, 38.83], [-10.6, 1.13, 38.58], [-9.75, 2.98, 38.36], [-8.56, 4.48, 38.01], [-8.17, 1.8, 37.9], [-5.96, 3.17, 37.28], [-12.78, 0.16, 37.01], [-10.48, 2.96, 36.37], [-9.42, 0.36, 36.03], [-7.29, 4.6, 35.39], [-7.0, 1.77, 35.34], [-5.78, 0.23, 35.15], [-12.55, 4.02, 34.59], [-11.79, 1.17, 34.67], [-10.9, 2.93, 34.3], [-9.82, 4.5, 33.81], [-9.48, 1.79, 33.5], [-6.99, 3.19, 33.05], [-6.06, 0.41, 33.19], [-11.75, 2.84, 32.08], [-11.57, 0.04, 32.3], [-8.33, 5.06, 31.09], [-6.69, 1.91, 30.68], [-6.81, 0.08, 30.07], [-5.46, 4.64, 30.97]], "relaxed_positions_A": [[-6.79, 2.84, 6.68], [-10.11, 0.01, 8.24], [-6.88, 0.01, 8.27], [-8.14, 0.01, 8.25], [-8.97, 2.82, 9.93], [-6.64, 5.64, 11.5], [-10.4, 2.82, 13.12], [-7.16, 2.82, 13.12], [-8.43, 2.82, 13.12], [-8.96, 0.0, 14.75], [-6.64, 2.82, 16.38], [-10.4, 0.0, 18.01], [-7.16, 0.0, 18.01], [-8.43, 0.0, 18.01], [-8.96, 2.82, 19.64], [-6.64, 5.64, 21.26], [-10.4, 2.82, 22.89], [-7.16, 2.82, 22.89], [-8.43, 2.82, 22.89], [-8.86, 5.63, 24.56], [-6.68, 2.81, 26.38], [-10.45, 5.52, 27.81], [-7.23, -0.03, 27.9], [-8.5, 5.57, 27.89], [-9.36, 2.67, 29.85], [-1.59, 2.84, 6.68], [-4.91, 0.01, 8.24], [-1.68, 0.01, 8.27], [-2.94, 0.01, 8.25], [-3.77, 2.82, 9.93], [-1.44, 5.64, 11.5], [-5.2, 2.82, 13.12], [-1.96, 2.82, 13.12], [-3.23, 2.82, 13.12], [-3.76, 0.0, 14.75], [-1.44, 2.82, 16.38], [-5.2, 0.0, 18.01], [-1.96, 0.0, 18.01], [-3.23, 0.0, 18.01], [-3.76, 2.82, 19.64], [-1.44, 5.64, 21.26], [-5.2, 2.82, 22.89], [-1.96, 2.82, 22.89], [-3.23, 2.82, 22.89], [-3.82, -0.01, 24.52], [-1.46, 2.78, 26.18], [-5.24, 0.03, 27.82], [-2.02, -0.01, 27.75], [-3.28, 0.04, 27.76], [-3.43, 2.92, 29.57], [-11.99, 2.84, 6.68], [-15.31, 0.01, 8.24], [-12.07, 0.01, 8.27], [-13.34, 0.01, 8.25], [-14.16, 2.82, 9.93], [-11.84, 5.64, 11.5], [0.0, 2.82, 13.12], [-12.36, 2.82, 13.12], [-13.63, 2.82, 13.12], [-14.16, 0.0, 14.75], [-11.84, 2.82, 16.38], [0.0, 0.0, 18.01], [-12.36, 0.0, 18.01], [-13.63, 0.0, 18.01], [-14.16, 2.82, 19.64], [-11.84, 5.64, 21.26], [0.0, 2.82, 22.89], [-12.36, 2.82, 22.89], [-13.63, 2.82, 22.89], [-14.14, 5.62, 24.47], [-11.72, 2.72, 26.08], [-0.05, 5.55, 27.73], [-12.41, 5.49, 27.73], [-13.68, 5.49, 27.69], [-13.45, 2.65, 29.41], [-0.15, 3.17, 50.8], [-14.0, 3.25, 50.19], [-4.97, 4.68, 50.12], [-4.78, 1.99, 50.05], [-2.38, 3.34, 49.37], [-1.41, 0.14, 48.92], [-14.55, 3.12, 48.26], [-13.56, 0.48, 48.07], [-3.64, 4.72, 47.47], [-3.24, 1.8, 47.43], [-2.02, 0.26, 47.04], [-1.24, 3.99, 46.76], [-0.36, 1.22, 46.52], [-15.14, 3.09, 46.26], [-13.94, 4.62, 45.97], [-13.54, 1.93, 45.84], [-3.53, 3.27, 45.25], [-2.55, 0.27, 44.96], [-0.25, 3.07, 44.32], [-14.88, 0.45, 44.04], [-4.85, 4.77, 43.43], [-4.47, 1.81, 43.31], [-3.28, 0.27, 42.97], [-2.41, 4.08, 42.74], [-1.61, 1.23, 42.5], [-0.76, 3.09, 42.28], [-15.17, 4.59, 41.92], [-14.78, 1.9, 41.82], [-4.77, 3.27, 41.2], [-3.79, 0.27, 40.93], [-1.49, 3.07, 40.28], [-0.52, 0.45, 40.01], [-13.89, 4.77, 39.39], [-13.51, 1.81, 39.28], [-4.52, 0.27, 38.93], [-3.65, 4.08, 38.71], [-2.85, 1.23, 38.47], [-2.0, 3.09, 38.24], [-0.82, 4.59, 37.89], [-0.42, 1.9, 37.78], [-13.81, 3.27, 37.17], [-5.03, 0.27, 36.89], [-2.73, 3.07, 36.25], [-1.69, 0.44, 35.97], [-15.06, 4.74, 35.3], [-14.86, 1.86, 35.32], [-13.58, 0.38, 34.98], [-4.84, 4.08, 34.66], [-4.0, 1.16, 34.69], [-3.22, 2.96, 34.28], [-2.01, 4.48, 33.9], [-1.71, 1.75, 33.63], [-15.27, 3.25, 33.02], [-13.94, 0.86, 33.07], [-4.0, 2.82, 32.43], [-3.56, 0.14, 32.27], [-1.4, 4.66, 31.17], [-0.22, 1.79, 30.82], [-0.08, -0.01, 30.16], [-14.11, 4.8, 31.05], [-7.94, 3.17, 50.8], [-6.2, 3.25, 50.19], [-12.76, 4.68, 50.12], [-12.58, 1.99, 50.05], [-10.18, 3.34, 49.37], [-9.21, 0.14, 48.92], [-6.75, 3.12, 48.26], [-5.76, 0.48, 48.07], [-11.44, 4.72, 47.47], [-11.04, 1.8, 47.43], [-9.82, 0.26, 47.04], [-9.04, 3.99, 46.76], [-8.15, 1.22, 46.52], [-7.35, 3.09, 46.26], [-6.15, 4.62, 45.97], [-5.74, 1.93, 45.84], [-11.32, 3.27, 45.25], [-10.35, 0.27, 44.96], [-8.04, 3.07, 44.32], [-7.08, 0.45, 44.04], [-12.65, 4.77, 43.43], [-12.27, 1.81, 43.31], [-11.08, 0.27, 42.97], [-10.21, 4.08, 42.74], [-9.41, 1.23, 42.5], [-8.55, 3.09, 42.28], [-7.37, 4.59, 41.92], [-6.98, 1.9, 41.82], [-12.57, 3.27, 41.2], [-11.59, 0.27, 40.93], [-9.29, 3.07, 40.28], [-8.32, 0.45, 40.01], [-6.09, 4.77, 39.39], [-5.71, 1.81, 39.28], [-12.32, 0.27, 38.93], [-11.45, 4.08, 38.71], [-10.65, 1.23, 38.47], [-9.8, 3.09, 38.24], [-8.61, 4.59, 37.89], [-8.22, 1.9, 37.78], [-6.01, 3.27, 37.17], [-12.83, 0.27, 36.89], [-10.53, 3.07, 36.25], [-9.43, 0.49, 35.86], [-7.32, 4.68, 35.29], [-6.99, 1.83, 35.24], [-5.8, 0.29, 35.01], [-12.65, 4.18, 34.3], [-11.8, 1.27, 34.57], [-10.95, 3.03, 34.11], [-9.98, 4.67, 33.72], [-9.41, 1.95, 33.49], [-6.91, 3.24, 32.9], [-6.06, 0.41, 33.07], [-11.65, 2.87, 32.0], [-11.68, 0.08, 32.15], [-8.17, 4.87, 31.1], [-6.73, 1.86, 30.61], [-6.78, 0.02, 29.97], [-5.4, 4.62, 30.87]], "largest_force_eV_per_A": 0.059}, "notes_on_the_results": {"warnings": ["BaZnF₄'s bare levels, and so the dipole, are those of its partly filled plane, and may be far from a real surface's. So may the line-up, where the crystals hardly bond.", "The joined cell has rearranged, moving an atom of F in BaZnF₄ by 2.4 Å, and another search could end elsewhere.", "Alone, the slab of BaZnF₄ has rearranged, moving an atom of F by 1.2 Å. Its bare levels are that slab's, and the work is measured against it."]}, "run_times": ["structure search with the learned potential PET-MAD and D3 (195 atoms): 927 s on 16 vCPUs (AMD EPYC).", "r²SCAN+rVV10 potentials and edges of a bulk crystal in our DFT code, 2 runs (5 to 12 atoms): 6 s each on 16 vCPUs (AMD EPYC).", "HSE06 band edges of a bulk crystal in our DFT code, 2 runs (5 to 12 atoms): 8 to 31 s each on 16 vCPUs (AMD EPYC, Intel Xeon).", "r²SCAN+rVV10 relaxation of a slab in our DFT code, 5 runs (75 to 195 atoms): 135 to 1,572 s each on 16 vCPUs (AMD EPYC, Intel Xeon).", "r²SCAN+rVV10 single point of a slab in our DFT code, 5 runs (75 to 195 atoms): 71 to 202 s each on 16 vCPUs (Intel Xeon)."]}